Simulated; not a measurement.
{"material": "Cmcm ZrSi₂(001) on R-3c In₅Cl₉(01-12)", "family": "metals on semiconductors and insulators", "design": {"substrate": "In5Cl9", "film": "ZrSi2", "fit": 1}, "method": "One abrupt interface between two stoichiometric slabs in vacuum, at 0 K, with the film strained to the substrate. Indices are on the axes of each space group's standard setting. Each crystal was relaxed beforehand in r²SCAN+rVV10 in VASP. The learned potential PET-MAD ranked its faces and endings, and with D3 chose the arrangement, and but for magnetic metals and some other magnets set the film's thinning and inner displacements and each slab's far face, which DFT holds as they are. r²SCAN+rVV10 in our DFT code (PAW, 480 eV, dipole correction) relaxed up to 6 Å on each side of the interface, and the same atoms of each slab alone, for up to three pairs of endings. The values are those of the pair with the highest work of separation less the cost of its two cuts, which is the potential's less what the bare slabs gain in DFT. Band edges are those of the unstrained bulk crystals in HSE06, plus any spin–orbit shift from r²SCAN in VASP, lined up by the atoms' potentials in each slab's middle, and followed to the interface along any field there.", "check_against_measurements": {"summary": "The barriers were compared with published measurements on 249 pairs, whatever face was measured and with a pair's two barriers related by its measured gap, and were 0.45 eV off for electrons and 0.53 for holes (root mean square), with the largest misses on wide gaps. Their differences between two substrates under one metal beat predicting none, though for electrons only narrowly without the gaps of over 5 eV, but those between two metals on one substrate didn't: they were 0.44 eV off against 0.38, though 70% of those measured at 0.2 eV or more had the right sign. The works were compared with those of 62 pairs, mostly from liquid drops on ceramics or glass and then raised by 28% (the median by which the solid metals' calculated surface energies exceed their liquids' measured surface tensions), and were 0.76 J/m² too high on average, most of all on nitrides, SiC and diamond, and their differences were worse than predicting none (1.04 against 0.54 J/m²). The dipole is unchecked. Where two metals' barriers were calculated to differ by 0.65 eV or more, the measured difference was typically a third of that, so a ranking of metals is the calculation's, and may not hold in real contacts. The 25 electron barriers that were calculated at 0.6 eV or less, with 1.5 eV or more for holes, were 0.5 eV too low on average. About a fifth of the library was added after this comparison: most of its magnets, ordered alloys and semimetals, every crystal of over 24 atoms, and those with Pr, Nd or a noble gas. Eleven electron barriers with those metals, seven of them Cr's, were then 0.77 eV off, or 0.43 without Cr on BN, which was 2.2 eV too low. Three more were stopped unfinished.", "properties": {"electron barrier": {"bar": "missed, with an error in a change of substrate of 0.63 eV, against a bar of 0.40 and 1.31 for predicting no change", "least_change_taken_as_resolved": "0.65 eV"}, "hole barrier": {"bar": "missed, with an error in a change of substrate of 0.80 eV, against a bar of 0.40 and 1.71 for predicting no change", "least_change_taken_as_resolved": "0.8 eV"}}, "failed": {"a barrier's change between two metals on one substrate": "an error of 0.44 eV, against a bar of 0.40 and 0.38 for predicting no change", "work of separation": "an error in a change of 1.04 J/m², against a bar of 0.45 and 0.54 for predicting no change"}}, "known_limit": "Against measurements of liquid metals on crystals with a gap, this method's works of separation did worse than predicting no change. They are those of ideal, clean faces, and can be many times the measured ones, above all on diamond, SiC and nitrides.", "warnings": ["Only those faces of In₅Cl₉ that have small cells were tried, so it may have one of lower energy.", "Nothing tests how far the two crystals would react in time, or whether this interface could be grown. Other faces, endings or oxygen contents can give very different values."], "caution": "Some of these results are doubtful; see the notes after them.", "substrate": {"formula": "In5Cl9", "space_group": "R-3c", "lattice_lengths_A": [12.215, 12.215, 17.366], "face": "(01-12)", "cells_in_the_ending": 1, "outer_planes_before_relaxing": "Cl₂, In₂Cl₂ at 1.2 Å, In₂ at 2.1 Å, Cl₄ at 2.4 Å (the cut goes through a plane of Cl₄, and leaves it partly filled, with Cl₂)", "on_the_relaxed_bare_face": "each element's outermost atom lies at a depth of 0.0 Å for Cl and 1.5 Å for In", "hse06_gap_eV": 3.68, "r2scan_rvv10_gap_without_spin_orbit_coupling_eV": 3.09, "spin_orbit_coupling_included": true, "bare_ionisation_energy_eV": 7.72, "bare_electron_affinity_eV": 4.04}, "film": {"formula": "ZrSi2", "space_group": "Cmcm", "lattice_lengths_A": [3.682, 14.811, 3.664], "face": "(001)", "cells_in_the_ending": 1, "outer_planes_before_relaxing": "ZrSi₂, ZrSi₂ at 1.8 Å", "on_the_relaxed_bare_face": "each element's outermost atom lies at a depth of 0.0 Å for Si and 0.2 Å for Zr", "note": "The lattice lengths are the unstrained crystal's, and the bare levels the strained film's.", "bare_work_function_eV": 4.4}, "fit": "4 cells of ZrSi₂(001) on 1 of In₅Cl₉(01-12), with [310] along [01-1-1], in 111.4 Å² and 168 atoms; the film is strained by +4.1% and −1.8% in the plane and −0.8% along its normal", "values": {"electron_barrier_eV": 1.11, "hole_barrier_eV": 2.57, "work_of_separation_J_per_m2": 0.77, "shortest_distance_across_A": 2.35, "interface_dipole_eV": -0.75}, "standard_errors": {}, "definitions": {"electron_barrier_eV": "The substrate's conduction edge less the Fermi level.", "hole_barrier_eV": "The Fermi level less the substrate's valence edge.", "work_of_separation_J_per_m2": "The energy to part the interface into two relaxed slabs, with the film still strained.", "shortest_distance_across_A": "The shortest distance between an atom of the substrate and one of the film.", "interface_dipole_eV": "How far joining raises the film's levels against the substrate's, from where a common vacuum level puts them."}, "search": ["the learned potential PET-MAD, with D3's dispersion, relaxed 32 placings, and has a work of separation of 0.87 J/m² for this one", "In₅Cl₉ ends, before relaxing and in one cell of its face, in Cl₂, In₂Cl₂ at 1.2 Å, In₂ at 2.1 Å, Cl₄ at 2.4 Å (the cut goes through a plane of Cl₄, and leaves it partly filled, with Cl₂)", "ZrSi₂ ends, before relaxing and in one cell of its face, in ZrSi₂, ZrSi₂ at 1.8 Å"], "other_endings": [], "bonding": "shortest distance across 2.35 Å (Si–Cl, the film's atom first); contacts within 1.17 times their covalent radii and 0.7 Å of both atoms' shortest: Si–Cl 0.9 per nm² at 2.35 Å, Zr–Cl 3.6 per nm² at 2.48–2.68 Å, Si–In 3.6 per nm² at 2.57–2.88 Å", "structure": {"cell_A": [[9.124, 0.0, 0.0], [0.0, 12.215, 0.0], [0.0, 0.0, 48.0]], "symbols": "Cl Cl In In Cl Cl In In Cl Cl Cl Cl In In Cl Cl Cl Cl Cl Cl In In Cl Cl In In Cl Cl Cl Cl In In Cl Cl In In Cl Cl Cl Cl In In Cl Cl Cl Cl Cl Cl In In Cl Cl In In Cl Cl Cl Cl In In Cl Cl In In Cl Cl Cl Cl In In Cl Cl Cl Cl Cl Cl In In Cl Cl In In Cl Cl Zr Si Si Zr Si Si Zr Si Si Zr Si Si Zr Si Si Zr Si Si Zr Si Si Zr Si Si Zr Si Si Zr Si Si Zr Si Si Zr Si Si Zr Si Si Zr Si Si Zr Si Si Zr Si Si Zr Si Si Zr Si Si Zr Si Si Zr Si Si Zr Si Si Zr Si Si Zr Si Si Zr Si Si Zr Si Si Zr Si Si Zr Si Si Zr Si Si", "substrate_atoms": 84, "positions_from_the_learned_potential_A": [[4.96, 10.94, 7.3], [0.4, 7.38, 7.31], [2.07, 10.05, 8.72], [6.63, 8.28, 8.72], [6.47, 2.19, 8.48], [1.91, 3.92, 8.48], [1.13, 6.08, 9.21], [5.69, 0.03, 9.2], [7.83, 5.19, 9.64], [3.27, 0.92, 9.64], [7.87, 11.15, 9.54], [3.31, 7.18, 9.54], [9.11, 2.19, 10.66], [4.56, 3.92, 10.66], [0.09, 8.07, 10.77], [4.65, 10.26, 10.76], [5.98, 7.27, 11.83], [1.42, 11.05, 11.83], [5.92, 0.97, 11.73], [1.36, 5.14, 11.73], [3.53, 0.01, 12.11], [8.09, 6.1, 12.11], [7.34, 3.93, 12.92], [2.78, 2.18, 12.92], [2.82, 8.15, 13.01], [7.38, 10.17, 13.01], [4.02, 5.09, 14.05], [8.59, 1.02, 14.05], [8.89, 7.13, 14.19], [4.33, 11.19, 14.19], [0.96, 4.06, 15.23], [5.53, 2.04, 15.23], [5.57, 8.29, 15.32], [1.01, 10.04, 15.32], [0.27, 0.0, 16.11], [4.83, 6.11, 16.11], [6.96, 11.24, 16.41], [2.4, 7.08, 16.41], [6.94, 4.95, 16.44], [2.38, 1.16, 16.44], [8.26, 8.13, 17.48], [3.7, 10.2, 17.48], [8.26, 1.95, 17.48], [3.7, 4.16, 17.48], [5.02, 1.16, 18.51], [0.46, 4.95, 18.51], [5.01, 7.08, 18.55], [0.44, 11.24, 18.55], [2.57, 6.11, 18.85], [7.14, 0.0, 18.85], [6.39, 10.04, 19.63], [1.83, 8.29, 19.63], [1.88, 2.04, 19.72], [6.44, 4.06, 19.72], [3.08, 11.19, 20.76], [7.64, 7.13, 20.76], [7.94, 1.02, 20.91], [3.38, 5.09, 20.91], [9.11, 9.94, 21.84], [4.8, 8.1, 21.9], [4.27, 2.14, 22.05], [0.06, 4.04, 22.18], [8.22, 6.2, 23.03], [3.84, 12.11, 22.88], [5.98, 5.1, 23.25], [1.15, 0.83, 23.72], [6.05, 11.15, 23.03], [1.4, 7.08, 23.32], [7.14, 2.25, 23.75], [2.56, 4.4, 23.88], [7.34, 8.28, 24.03], [2.76, 10.22, 24.36], [4.65, 4.81, 27.04], [9.1, 11.07, 26.97], [4.26, 0.91, 25.25], [8.71, 4.97, 25.52], [1.99, 12.16, 25.88], [7.25, 4.47, 27.45], [7.14, 2.08, 26.91], [1.74, 2.1, 27.1], [1.75, 7.02, 27.89], [6.12, 10.38, 26.32], [6.85, 7.64, 27.24], [3.26, 10.9, 27.75], [1.99, 1.93, 40.47], [6.1, 10.8, 40.7], [2.46, 11.35, 40.38], [4.21, 9.91, 38.8], [0.27, 0.86, 38.72], [3.68, 0.57, 38.76], [2.03, 1.91, 36.9], [5.9, 11.02, 36.93], [2.55, 11.29, 36.88], [4.19, 9.94, 35.1], [0.29, 0.85, 35.1], [3.67, 0.56, 35.1], [2.03, 1.92, 33.3], [5.92, 11.01, 33.28], [2.56, 11.29, 33.3], [4.21, 9.92, 31.45], [0.27, 0.85, 31.5], [3.69, 0.62, 31.43], [1.93, 1.98, 29.67], [6.08, 10.85, 29.54], [2.44, 11.38, 29.84], [4.27, 4.98, 40.47], [8.38, 1.64, 40.7], [4.74, 2.19, 40.38], [6.49, 0.75, 38.8], [2.55, 3.92, 38.72], [5.96, 3.62, 38.76], [4.31, 4.96, 36.9], [8.18, 1.86, 36.93], [4.83, 2.13, 36.88], [6.47, 0.77, 35.1], [2.57, 3.91, 35.1], [5.96, 3.62, 35.1], [4.31, 4.97, 33.3], [8.18, 1.84, 33.29], [4.82, 2.14, 33.33], [6.48, 0.76, 31.41], [2.56, 3.94, 31.45], [5.9, 3.61, 31.4], [4.22, 4.99, 29.58], [8.32, 1.64, 29.55], [4.73, 2.15, 29.79], [6.55, 8.03, 40.47], [1.54, 4.69, 40.7], [7.02, 5.25, 40.38], [8.77, 3.81, 38.8], [4.83, 6.97, 38.72], [8.24, 6.68, 38.76], [6.59, 8.02, 36.9], [1.34, 4.91, 36.93], [7.11, 5.18, 36.88], [8.75, 3.83, 35.1], [4.85, 6.96, 35.1], [8.24, 6.67, 35.1], [6.59, 8.01, 33.29], [1.34, 4.9, 33.28], [7.11, 5.18, 33.29], [8.77, 3.78, 31.45], [4.82, 6.95, 31.46], [8.26, 6.71, 31.42], [6.55, 8.07, 29.65], [1.46, 4.75, 29.53], [7.01, 5.22, 29.87], [8.83, 11.09, 40.47], [3.82, 7.75, 40.7], [0.18, 8.3, 40.38], [1.93, 6.86, 38.8], [7.11, 10.02, 38.72], [1.39, 9.73, 38.76], [8.87, 11.07, 36.9], [3.62, 7.97, 36.93], [0.27, 8.24, 36.88], [1.91, 6.88, 35.1], [7.13, 10.01, 35.1], [1.39, 9.72, 35.1], [8.88, 11.08, 33.3], [3.64, 7.96, 33.28], [0.26, 8.25, 33.32], [1.93, 6.87, 31.46], [7.14, 10.03, 31.48], [1.37, 9.69, 31.45], [8.83, 11.13, 29.65], [3.81, 7.83, 29.55], [0.21, 8.3, 29.81]], "relaxed_positions_A": [[4.96, 10.94, 7.3], [0.4, 7.38, 7.31], [2.07, 10.05, 8.72], [6.63, 8.28, 8.72], [6.47, 2.19, 8.48], [1.91, 3.92, 8.48], [1.13, 6.08, 9.21], [5.69, 0.03, 9.2], [7.83, 5.19, 9.64], [3.27, 0.92, 9.64], [7.87, 11.15, 9.54], [3.31, 7.18, 9.54], [9.11, 2.19, 10.66], [4.56, 3.92, 10.66], [0.09, 8.07, 10.77], [4.65, 10.26, 10.76], [5.98, 7.27, 11.83], [1.42, 11.05, 11.83], [5.92, 0.97, 11.73], [1.36, 5.14, 11.73], [3.53, 0.01, 12.11], [8.09, 6.1, 12.11], [7.34, 3.93, 12.92], [2.78, 2.18, 12.92], [2.82, 8.15, 13.01], [7.38, 10.17, 13.01], [4.02, 5.09, 14.05], [8.59, 1.02, 14.05], [8.89, 7.13, 14.19], [4.33, 11.19, 14.19], [0.96, 4.06, 15.23], [5.53, 2.04, 15.23], [5.57, 8.29, 15.32], [1.01, 10.04, 15.32], [0.27, 0.0, 16.11], [4.83, 6.11, 16.11], [6.96, 11.24, 16.41], [2.4, 7.08, 16.41], [6.94, 4.95, 16.44], [2.38, 1.16, 16.44], [8.26, 8.13, 17.48], [3.7, 10.2, 17.48], [8.26, 1.95, 17.48], [3.7, 4.16, 17.48], [5.02, 1.16, 18.51], [0.46, 4.95, 18.51], [5.01, 7.08, 18.55], [0.44, 11.24, 18.55], [2.57, 6.11, 18.85], [7.14, 0.0, 18.85], [6.39, 10.04, 19.63], [1.83, 8.29, 19.63], [1.88, 2.04, 19.72], [6.44, 4.06, 19.72], [3.08, 11.19, 20.76], [7.64, 7.13, 20.76], [7.94, 1.02, 20.91], [3.38, 5.09, 20.91], [9.3, 9.67, 21.86], [5.11, 8.28, 21.96], [4.2, 2.14, 21.94], [0.05, 4.02, 22.14], [8.21, 6.15, 23.07], [3.82, 12.12, 22.88], [5.97, 5.08, 23.19], [1.11, 0.86, 23.71], [6.05, 11.18, 22.99], [1.37, 7.13, 23.17], [7.12, 2.18, 23.65], [2.62, 4.36, 23.76], [7.33, 8.3, 23.95], [2.76, 10.25, 24.32], [4.63, 4.82, 26.97], [9.1, 11.05, 26.96], [4.24, 1.0, 25.17], [8.7, 5.13, 25.49], [1.99, 12.2, 25.86], [7.19, 4.48, 27.41], [7.19, 2.12, 26.71], [1.74, 2.15, 27.07], [1.76, 6.99, 27.76], [6.19, 10.59, 26.44], [6.64, 7.84, 27.15], [3.27, 10.91, 27.66], [2.02, 1.9, 40.47], [6.13, 10.77, 40.7], [2.49, 11.33, 40.38], [4.24, 9.89, 38.8], [0.3, 0.83, 38.72], [3.71, 0.54, 38.77], [2.06, 1.88, 36.9], [5.93, 10.99, 36.93], [2.58, 11.26, 36.89], [4.23, 9.91, 35.11], [0.32, 0.82, 35.1], [3.71, 0.53, 35.1], [2.05, 1.9, 33.29], [5.95, 10.97, 33.27], [2.57, 11.27, 33.26], [4.24, 9.89, 31.42], [0.3, 0.85, 31.47], [3.71, 0.61, 31.4], [1.96, 1.97, 29.65], [6.08, 10.88, 29.56], [2.48, 11.36, 29.82], [4.3, 4.95, 40.47], [8.41, 1.61, 40.7], [4.77, 2.16, 40.38], [6.52, 0.72, 38.8], [2.58, 3.89, 38.72], [5.99, 3.6, 38.77], [4.34, 4.93, 36.9], [8.21, 1.83, 36.93], [4.87, 2.1, 36.89], [6.51, 0.75, 35.11], [2.6, 3.88, 35.1], [5.99, 3.59, 35.1], [4.33, 4.95, 33.28], [8.23, 1.81, 33.28], [4.85, 2.11, 33.3], [6.51, 0.75, 31.41], [2.62, 3.89, 31.44], [5.95, 3.59, 31.38], [4.25, 4.97, 29.56], [8.34, 1.65, 29.55], [4.77, 2.14, 29.73], [6.58, 8.0, 40.47], [1.57, 4.67, 40.7], [7.05, 5.22, 40.38], [8.8, 3.78, 38.8], [4.86, 6.94, 38.72], [8.27, 6.65, 38.77], [6.63, 7.99, 36.9], [1.37, 4.88, 36.93], [7.15, 5.15, 36.89], [8.79, 3.8, 35.11], [4.88, 6.93, 35.1], [8.27, 6.64, 35.1], [6.61, 7.99, 33.26], [1.4, 4.86, 33.27], [7.14, 5.14, 33.26], [8.8, 3.77, 31.42], [4.84, 6.94, 31.43], [8.29, 6.7, 31.39], [6.55, 8.08, 29.61], [1.49, 4.74, 29.54], [7.03, 5.24, 29.86], [8.86, 11.06, 40.47], [3.85, 7.72, 40.7], [0.21, 8.27, 40.38], [1.96, 6.83, 38.8], [7.14, 10.0, 38.72], [1.43, 9.7, 38.77], [8.91, 11.04, 36.9], [3.65, 7.94, 36.93], [0.3, 8.21, 36.89], [1.94, 6.85, 35.11], [7.16, 9.99, 35.1], [1.43, 9.69, 35.1], [8.9, 11.06, 33.28], [3.68, 7.91, 33.28], [0.28, 8.22, 33.3], [1.95, 6.85, 31.45], [7.17, 10.0, 31.45], [1.4, 9.67, 31.39], [8.84, 11.13, 29.63], [3.78, 7.82, 29.54], [0.24, 8.27, 29.74]], "largest_force_eV_per_A": 0.046}, "notes_on_the_results": {"warnings": ["In₅Cl₉'s bare levels, and so the dipole, are those of its partly filled plane, and may be far from a real surface's. So may the line-up, where the crystals hardly bond.", "The joined cell has rearranged, moving an atom of Cl in In₅Cl₉ by 3.1 Å, and another search could end elsewhere.", "The crystals have begun to react or mix, and the values include that. These atoms have lost at least half of their shortest bonds to their own crystal, and are bonded to the other: 2 In of In₅Cl₉ (from Cl to Si)."]}, "run_times": ["structure search with the learned potential PET-MAD and D3 (168 atoms): 355 s on 16 vCPUs (AMD EPYC).", "r²SCAN+rVV10 potentials and edges of a bulk crystal in our DFT code (28 atoms): 14 s on 16 vCPUs (AMD EPYC).", "HSE06 band edges of a bulk crystal in our DFT code (28 atoms): 26 s on 60 vCPUs (Intel Xeon).", "r²SCAN+rVV10 relaxation of a slab in our DFT code, 3 runs (84 to 168 atoms): 73 to 581 s each on 16 vCPUs (Intel Xeon).", "r²SCAN+rVV10 single point of a slab in our DFT code (168 atoms): 191 s on 60 vCPUs (Intel Xeon).", "r²SCAN+rVV10 single point of a slab in our DFT code, 2 runs (84 atoms): 92 to 160 s each on 16 vCPUs (Intel Xeon)."]}